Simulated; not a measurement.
{"material": "R-3m RbNdS₂(0001) on P6₃/mmc WSe₂(0001)", "family": "junctions of semiconductors and insulators", "design": {"substrate": "WSe2", "film": "RbNdS2", "fit": 1}, "method": "One abrupt interface between two stoichiometric slabs in vacuum, at 0 K, with the film strained to the substrate. Indices are on the axes of each space group's standard setting. Each crystal was relaxed beforehand in r²SCAN+rVV10 in VASP. The learned potential PET-MAD ranked its faces and endings, and with D3 chose the arrangement, and but for magnetic metals and some other magnets set the film's thinning and inner displacements and each slab's far face, which DFT holds as they are. r²SCAN+rVV10 in our DFT code (PAW, 480 eV, dipole correction) relaxed up to 6 Å on each side of the interface, and the same atoms of each slab alone, for up to three pairs of endings. The values are those of the pair with the highest work of separation less the cost of its two cuts, which is the potential's less what the bare slabs gain in DFT. Band edges are those of the unstrained bulk crystals in HSE06, plus any spin–orbit shift from r²SCAN in VASP, lined up by the atoms' potentials in each slab's middle, and followed to the interface along any field there.", "check_against_measurements": {"summary": "The valence offsets were compared with published measurements on 103 pairs, whatever face was measured, and the conduction offsets on 40, many of them derived from measured gaps. They were 0.91 and 0.93 eV off (root mean square). Half of the valence offsets were within 0.38 eV, but 19 missed by over 1 eV, and the worst by 3.9 eV. Sorted afterwards, those with a face that is said to be made neutral by a partly filled plane, or with a warning of a field, did no better than predicting no change, and those with a gap of over 6 eV were about 1.2 eV off. The work and the dipole are unchecked. About a fifth of the library was added after this comparison: most of its magnets, ordered alloys and semimetals, every crystal of over 24 atoms, and those with Pr, Nd or a noble gas.", "properties": {"valence offset": {"bar": "missed, with a mean error in a change of 0.92 eV, against a bar of 0.35 and 1.76 for predicting no change", "least_change_taken_as_resolved": "0.95 eV"}, "conduction offset": {"bar": "missed, with a mean error in a change of 0.70 eV, against a bar of 0.35 and 1.42 for predicting no change", "least_change_taken_as_resolved": "0.95 eV"}}}, "warnings": ["The 4f electrons of Nd are held in the core, as for a trivalent atom, by pslibrary's PAW files with an added f projector that was set by agreement with VASP.", "In real RbNdS₂, 4f levels can lie inside this gap, which may then be narrower, and neither code has them.", "Nothing tests how far the two crystals would react in time, or whether this interface could be grown. Other faces, endings or oxygen contents can give very different values."], "caution": "Some of these results are doubtful; see the notes after them.", "substrate": {"formula": "WSe2", "space_group": "P6_3/mmc", "lattice_lengths_A": [3.299, 3.299, 13.083], "face": "(0001)", "cells_in_the_ending": 1, "outer_planes_before_relaxing": "Se, W at 1.7 Å", "on_the_relaxed_bare_face": "each element's outermost atom lies at a depth of 0.0 Å for Se and 1.7 Å for W", "hse06_gap_eV": 1.42, "r2scan_rvv10_gap_without_spin_orbit_coupling_eV": 1.12, "spin_orbit_coupling_included": true, "bare_ionisation_energy_eV": 5.12, "bare_electron_affinity_eV": 3.7}, "film": {"formula": "RbNdS2", "space_group": "R-3m", "lattice_lengths_A": [4.196, 4.196, 22.913], "face": "(0001)", "cells_in_the_ending": 2, "outer_planes_before_relaxing": "Rb, S₂ at 2.3 Å", "on_the_relaxed_bare_face": "each element's outermost atom lies at a depth of 0.0 Å for Rb, 1.9 Å for S and 3.3 Å for Nd", "note": "The lattice lengths are the unstrained crystal's, and the bare levels the strained film's.", "hse06_gap_eV": 3.08, "r2scan_rvv10_gap_without_spin_orbit_coupling_eV": 2.53, "spin_orbit_coupling_included": true, "bare_ionisation_energy_eV": 2.85, "bare_electron_affinity_eV": -0.23}, "fit": "4 cells of RbNdS₂(0001) on 7 of WSe₂(0001), with [2-1-10] along [5-4-10], in 66.0 Å² and 132 atoms; the film is strained by +4.0% and +4.0% in the plane and −3.6% along its normal", "values": {"valence_offset_eV": 0.77, "conduction_offset_eV": 2.43, "work_of_separation_J_per_m2": 0.19, "shortest_distance_across_A": 3.46, "interface_dipole_eV": -1.51, "alignment": "staggered (type II), with the lower conduction edge in WSe₂ and the higher valence edge in RbNdS₂"}, "standard_errors": {}, "definitions": {"valence_offset_eV": "The film's valence edge less the substrate's.", "conduction_offset_eV": "The film's conduction edge less the substrate's.", "work_of_separation_J_per_m2": "The energy to part the interface into two relaxed slabs, with the film still strained.", "shortest_distance_across_A": "The shortest distance between an atom of the substrate and one of the film.", "interface_dipole_eV": "How far joining raises the film's levels against the substrate's, from where a common vacuum level puts them."}, "search": ["the learned potential PET-MAD, with D3's dispersion, relaxed 32 placings, and has a work of separation of 0.42 J/m² for this one", "WSe₂ ends, before relaxing and in one cell of its face, in Se, W at 1.7 Å", "RbNdS₂(0001) is made neutral by a partly filled outer plane, and ends, before relaxing and in 2 cells of its face, in Rb, S₂ at 2.3 Å", "the potential has no spin, and was given La in place of Nd"], "other_endings": [], "bonding": "shortest distance across 3.46 Å (Rb–Se, the film's atom first); contacts within 1.17 times their covalent radii and 0.7 Å of both atoms' shortest: Rb–Se 9.1 per nm² at 3.46–3.87 Å", "structure": {"cell_A": [[-1.65, 8.572, 0.0], [-6.599, -5.715, 0.0], [0.0, 0.0, 61.44]], "symbols": "Se W Se Se W Se Se W Se Se W Se Se W Se Se W Se Se W Se Se W Se Se W Se Se W Se Se W Se Se W Se Se W Se Se W Se Se W Se Se W Se Se W Se Se W Se Se W Se Se W Se Se W Se Se W Se Se W Se Se W Se Se W Se Se W Se Se W Se Se W Se Rb S S Nd Nd S S Rb Rb S S Nd Nd S S Rb Rb S S Nd Nd S S Rb Rb S S Nd Nd S S Rb Rb S S Nd Nd S S Rb Rb S S Nd Nd S S Rb", "substrate_atoms": 84, "positions_from_the_learned_potential_A": [[-3.29, -1.91, 6.85], [-4.95, -0.96, 8.51], [-3.3, -1.91, 10.18], [-4.95, -0.95, 13.49], [-3.3, -1.9, 15.16], [-4.95, -0.95, 16.82], [-3.3, -1.9, 20.03], [-4.95, -0.95, 21.7], [-3.3, -1.9, 23.37], [-4.92, -0.91, 26.68], [-3.28, -1.87, 28.34], [-4.92, -0.92, 30.01], [-4.94, 0.95, 6.85], [-6.59, 1.9, 8.51], [-4.95, 0.95, 10.18], [-6.6, 1.9, 13.49], [-4.95, 0.95, 15.16], [-6.6, 1.9, 16.82], [-4.95, 0.95, 20.03], [-6.6, 1.9, 21.7], [-4.95, 0.95, 23.37], [-6.57, 1.95, 26.69], [-4.92, 0.99, 28.35], [-6.57, 1.95, 30.0], [-1.64, 0.95, 6.85], [-3.3, 1.9, 8.51], [-1.65, 0.95, 10.18], [-3.3, 1.9, 13.49], [-1.65, 0.95, 15.16], [-3.3, 1.9, 16.82], [-1.65, 0.95, 20.03], [-3.3, 1.9, 21.7], [-1.65, 0.95, 23.37], [-3.27, 1.95, 26.68], [-1.61, 0.99, 28.34], [-3.25, 1.96, 29.98], [-3.29, 3.8, 6.85], [-4.95, 4.76, 8.51], [-3.3, 3.8, 10.18], [-4.95, 4.76, 13.49], [-3.3, 3.81, 15.16], [-4.95, 4.76, 16.82], [-3.3, 3.81, 20.03], [-4.95, 4.76, 21.7], [-3.3, 3.81, 23.37], [-4.92, 4.8, 26.68], [-3.27, 3.87, 28.34], [-4.92, 4.8, 30.02], [-6.59, 3.8, 6.85], [-6.59, -3.82, 8.51], [-6.59, 3.8, 10.18], [-6.6, -3.81, 13.49], [-6.6, 3.81, 15.16], [-6.6, -3.81, 16.82], [-6.6, 3.81, 20.03], [-6.6, -3.81, 21.7], [-6.6, 3.81, 23.37], [-6.56, -3.76, 26.68], [-6.56, 3.86, 28.35], [-6.57, -3.76, 30.0], [-6.59, -1.91, 6.85], [-1.65, 4.76, 8.51], [-6.59, -1.91, 10.18], [-1.65, 4.76, 13.49], [-6.6, -1.9, 15.16], [-1.65, 4.76, 16.82], [-6.6, -1.9, 20.03], [-1.65, 4.76, 21.7], [-6.6, -1.9, 23.37], [-1.62, 4.81, 26.68], [-6.58, -1.85, 28.35], [-1.63, 4.81, 30.03], [-1.64, 6.66, 6.85], [-1.65, -0.96, 8.51], [-1.65, 6.66, 10.18], [-1.65, -0.95, 13.49], [-1.65, 6.67, 15.16], [-1.65, -0.95, 16.82], [-1.65, 6.67, 20.03], [-1.65, -0.95, 21.7], [-1.65, 6.67, 23.37], [-1.62, -0.92, 26.68], [-1.62, 6.7, 28.35], [-1.64, -0.92, 29.99], [-0.39, 0.03, 54.59], [-6.19, -3.37, 52.6], [-6.99, 0.99, 52.66], [-2.89, 6.16, 51.19], [-6.17, 3.35, 51.1], [-0.42, -0.04, 49.65], [-3.7, -2.84, 49.66], [-7.01, 0.95, 47.44], [-6.18, -3.34, 47.44], [-6.18, 3.33, 45.2], [-2.88, 6.18, 45.2], [-3.71, -2.86, 43.75], [-0.41, -0.01, 43.75], [-7.01, 0.94, 42.31], [-6.18, -3.34, 42.31], [-2.88, 6.18, 40.07], [-6.18, 3.33, 40.07], [-0.4, 0.01, 37.94], [-1.25, 4.25, 37.91], [-6.17, -3.32, 36.35], [-7.02, 0.93, 36.44], [-2.86, 6.24, 34.96], [-6.18, 3.29, 34.93], [-0.36, 0.06, 32.92], [-4.52, 1.46, 54.59], [-3.72, 3.78, 52.6], [-2.87, -0.44, 52.66], [-5.36, -0.98, 51.19], [-2.05, 1.92, 51.1], [-4.54, 1.39, 49.65], [-1.22, 4.31, 49.66], [-2.88, -0.48, 47.44], [-3.71, 3.8, 47.44], [-2.06, 1.9, 45.2], [-5.36, -0.96, 45.2], [-1.23, 4.28, 43.75], [-4.53, 1.42, 43.75], [-2.88, -0.48, 42.31], [-3.71, 3.8, 42.31], [-5.36, -0.96, 40.07], [-2.06, 1.9, 40.07], [-4.52, 1.45, 37.92], [-3.71, -2.89, 37.91], [-3.69, 3.83, 36.3], [-2.88, -0.51, 36.44], [-5.35, -0.96, 35.03], [-2.08, 1.86, 34.92], [-4.61, 1.26, 32.94]], "relaxed_positions_A": [[-3.29, -1.91, 6.85], [-4.95, -0.96, 8.51], [-3.3, -1.91, 10.18], [-4.95, -0.95, 13.49], [-3.3, -1.9, 15.16], [-4.95, -0.95, 16.82], [-3.3, -1.9, 20.03], [-4.95, -0.95, 21.7], [-3.3, -1.9, 23.37], [-4.92, -0.92, 26.62], [-3.28, -1.88, 28.28], [-4.92, -0.92, 29.96], [-4.94, 0.95, 6.85], [-6.59, 1.9, 8.51], [-4.95, 0.95, 10.18], [-6.6, 1.9, 13.49], [-4.95, 0.95, 15.16], [-6.6, 1.9, 16.82], [-4.95, 0.95, 20.03], [-6.6, 1.9, 21.7], [-4.95, 0.95, 23.37], [-6.57, 1.94, 26.62], [-4.92, 0.98, 28.29], [-6.57, 1.94, 29.95], [-1.64, 0.95, 6.85], [-3.3, 1.9, 8.51], [-1.65, 0.95, 10.18], [-3.3, 1.9, 13.49], [-1.65, 0.95, 15.16], [-3.3, 1.9, 16.82], [-1.65, 0.95, 20.03], [-3.3, 1.9, 21.7], [-1.65, 0.95, 23.37], [-3.27, 1.94, 26.62], [-1.61, 0.98, 28.28], [-3.25, 1.94, 29.94], [-3.29, 3.8, 6.85], [-4.95, 4.76, 8.51], [-3.3, 3.8, 10.18], [-4.95, 4.76, 13.49], [-3.3, 3.81, 15.16], [-4.95, 4.76, 16.82], [-3.3, 3.81, 20.03], [-4.95, 4.76, 21.7], [-3.3, 3.81, 23.37], [-4.92, 4.79, 26.61], [-3.27, 3.85, 28.28], [-4.92, 4.79, 29.96], [-6.59, 3.8, 6.85], [-6.59, -3.82, 8.51], [-6.59, 3.8, 10.18], [-6.6, -3.81, 13.49], [-6.6, 3.81, 15.16], [-6.6, -3.81, 16.82], [-6.6, 3.81, 20.03], [-6.6, -3.81, 21.7], [-6.6, 3.81, 23.37], [-6.56, -3.77, 26.62], [-6.56, 3.85, 28.29], [-6.57, -3.77, 29.95], [-6.59, -1.91, 6.85], [-1.65, 4.76, 8.51], [-6.59, -1.91, 10.18], [-1.65, 4.76, 13.49], [-6.6, -1.9, 15.16], [-1.65, 4.76, 16.82], [-6.6, -1.9, 20.03], [-1.65, 4.76, 21.7], [-6.6, -1.9, 23.37], [-1.62, 4.8, 26.61], [-6.57, -1.87, 28.29], [-1.62, 4.8, 29.96], [-1.64, 6.66, 6.85], [-1.65, -0.96, 8.51], [-1.65, 6.66, 10.18], [-1.65, -0.95, 13.49], [-1.65, 6.67, 15.16], [-1.65, -0.95, 16.82], [-1.65, 6.67, 20.03], [-1.65, -0.95, 21.7], [-1.65, 6.67, 23.37], [-1.62, -0.93, 26.62], [-1.62, 6.69, 28.28], [-1.63, -0.93, 29.94], [-0.41, 0.02, 54.66], [-6.2, -3.37, 52.67], [-7.01, 0.98, 52.73], [-2.9, 6.15, 51.26], [-6.19, 3.34, 51.17], [-0.43, -0.04, 49.72], [-3.71, -2.84, 49.72], [-7.02, 0.94, 47.51], [-6.2, -3.35, 47.51], [-6.19, 3.32, 45.27], [-2.89, 6.18, 45.27], [-3.72, -2.87, 43.82], [-0.42, -0.01, 43.82], [-7.02, 0.94, 42.38], [-6.19, -3.35, 42.38], [-2.9, 6.18, 40.14], [-6.2, 3.32, 40.14], [-0.42, 0.01, 37.91], [-1.26, 4.25, 37.9], [-6.19, -3.32, 36.4], [-7.03, 0.92, 36.49], [-2.88, 6.21, 35.03], [-6.2, 3.29, 35.0], [-0.4, -0.01, 33.06], [-4.53, 1.45, 54.66], [-3.73, 3.77, 52.67], [-2.88, -0.45, 52.73], [-5.38, -0.99, 51.26], [-2.06, 1.91, 51.17], [-4.56, 1.39, 49.72], [-1.24, 4.3, 49.72], [-2.9, -0.49, 47.51], [-3.72, 3.8, 47.51], [-2.07, 1.89, 45.27], [-5.37, -0.96, 45.27], [-1.24, 4.27, 43.82], [-4.54, 1.42, 43.82], [-2.9, -0.49, 42.38], [-3.72, 3.8, 42.38], [-5.37, -0.96, 40.14], [-2.07, 1.89, 40.14], [-4.53, 1.44, 37.91], [-3.73, -2.89, 37.89], [-3.71, 3.83, 36.39], [-2.9, -0.51, 36.48], [-5.37, -0.94, 35.05], [-2.09, 1.86, 34.98], [-4.6, 1.36, 33.06]], "largest_force_eV_per_A": 0.028}, "notes_on_the_results": {"warnings": ["In the slab of RbNdS₂, the elements' potentials have shifted from the bulk's by amounts that differ by 0.34 eV, and their mean places its edges.", "RbNdS₂'s bare levels, and so the dipole, are those of its partly filled plane, and may be far from a real surface's. So may the line-up, where the crystals hardly bond."]}, "run_times": ["structure search with the learned potential PET-MAD and D3 (132 atoms): 172 s on 16 vCPUs (AMD EPYC).", "r²SCAN+rVV10 potentials and edges of a bulk crystal in our DFT code, 2 runs (4 to 6 atoms): 6 s each on 16 vCPUs (AMD EPYC).", "HSE06 band edges of a bulk crystal in our DFT code (6 atoms): 15 s on 16 vCPUs (AMD EPYC).", "HSE06 band edges of a bulk crystal in our DFT code (4 atoms): 14 s on 16 vCPUs (AMD EPYC).", "r²SCAN+rVV10 relaxation of a slab in our DFT code, 3 runs (48 to 132 atoms): 39 to 560 s each on 16 vCPUs (AMD EPYC, Intel Xeon).", "r²SCAN+rVV10 single point of a slab in our DFT code, 3 runs (48 to 132 atoms): 41 to 713 s each on 16 vCPUs (AMD EPYC)."]}